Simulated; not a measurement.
{"series": "Local modes of Si_Zr in monoclinic ZrO₂, by charge", "what_changes": "the charge", "about": "These values are gathered from the members' own records, and the series may have further members that aren't given here. A pair of members is compared in the methods that have both. The methods disagree on it if two put it in opposite orders, each by more than any stated margin, and it's otherwise too close to tell if one is within that margin. Signs are counted likewise. A percentage is null where the mean size is within the margin. Agreement between methods doesn't show that they're right.", "quantities": [{"quantity": "the harmonic wavenumber of the highest local vibrational mode of the defect's light atoms and their neighbours, in cm⁻¹", "methods_and_checks": ["Plane-wave PAW DFT in VASP, by finite displacements, in cells of 64 to 224 sites. Each method relaxes the defect itself, on one fixed lattice. A mode counts as local only outside the host's phonon bands, so a defect with none may still vibrate faster than one whose mode lies in a gap between them. Another method's value is for the mode that is highest in r²SCAN, though it may not be that method's own highest. It's r²SCAN's value times their ratio, which may be from a smaller cell or fewer k-points. A small v is a vacancy. For modes of heavier atoms, r²SCAN passed a check against 45 measured lines in semiconductors, with none in an oxide. It found no mode for one. Its harmonic values of the rest were 2.0% off on average and 9% at worst, and its changes between defects in one host were 8% off, with the right sign in 269 of the 270 that were over 3%. HSE06 was about 2% off, and PBEsol and RPBE 3 to 4% too low."], "members": [{"member": "-1", "note": "In r²SCAN it lies 8% above the host's phonon bands. The light atom with the largest share is Si (17%), which is nearest to O at 1.66 Å and O at 1.66 Å.", "r²SCAN": 868.0, "HSE06": 874.0, "PBEsol": 818.0, "RPBE": 828.0}, {"member": "0", "note": "In r²SCAN it lies 12% above the host's phonon bands. The light atom with the largest share is Si (31%), which is nearest to O at 1.64 Å and O at 1.66 Å. Its form may be metastable in r²SCAN.", "r²SCAN": 904.0, "HSE06": 919.0, "PBEsol": 872.0, "RPBE": 859.0}], "agreement": {"margin": 10.0, "all methods": {"on_each_member's_sign": {"agree": 2, "disagree": 0}, "on_each_pair's_order": {"agree": 1, "disagree": 0}}, "HSE06 against r²SCAN": {"on_each_member's_sign": {"agree": 2, "disagree": 0}, "on_each_pair's_order": {"agree": 1, "disagree": 0}, "mean_difference": 10.5, "mean_absolute_difference_as_percent_of_the_mean_size": 1.2, "mean_absolute_difference_in_changes_between_members_as_percent_of_their_mean_size": 25.0}, "PBEsol against r²SCAN": {"on_each_member's_sign": {"agree": 2, "disagree": 0}, "on_each_pair's_order": {"agree": 1, "disagree": 0}, "mean_difference": -41.0, "mean_absolute_difference_as_percent_of_the_mean_size": 4.6, "mean_absolute_difference_in_changes_between_members_as_percent_of_their_mean_size": 50.0}, "RPBE against r²SCAN": {"on_each_member's_sign": {"agree": 2, "disagree": 0}, "on_each_pair's_order": {"agree": 1, "disagree": 0}, "mean_difference": -42.5, "mean_absolute_difference_as_percent_of_the_mean_size": 4.8, "mean_absolute_difference_in_changes_between_members_as_percent_of_their_mean_size": 13.9}}}]}